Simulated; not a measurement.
{"reaction": "C6H5NH2 + Si(CH3)(OSiH3)3 → CH4 + Si(OSiH3)3(NHC6H5)", "site": "Si(CH3)(OSiH3)3 stands for a methyl. The surface is a low-k SiOCH.", "what": "Exchange. It breaks H–N and Si–C, and makes H–C and Si–N.", "about": "In area-selective deposition, unwanted growth often starts at a few sites or flaws of the surface that should stay bare. This is one first reaction at such a site, of a precursor, a fragment of one, an inhibitor, a co-reactant or a by-product. The second reactant is a small molecule that stands for one site of a surface, and its other groups only cap the bonds that would go on into the solid. It's free in the gas, so it lacks the solid's stiffness, crowding and neighbouring sites, and a cap that bends round and binds can set a value or a trend. Each molecule is taken as a monomer, though some dimerise, as many of Al's do. The entropies and rates are those of two free molecules, so they don't give a chance of sticking to a surface. The reaction was listed by rule, so the same pair may react faster in another way, and its molecules may never have been made. A complex may be held by a cap, and needn't be the lowest. Formulas show which atoms were joined at the start, and no multiple bonds.", "method": {"program": "PySCF 2.15.1, in Gaussian basis sets with density fitting. Elements beyond Kr have scalar-relativistic core potentials, and lighter ones no relativity.", "search": "The learned potential OrbMol-v2 searched each molecule's shapes, conformers and spins. It sought the path from random guesses with the bonds half made, and by drawing the free molecules together, and followed each saddle down on both sides. Isomers of one complex are taken to interconvert freely.", "structures": "The lowest few forms of each molecule and the lowest path's saddles were relaxed in ωB97X-D3(BJ), in def2-TZVP with def2-SVP on C and H. So were that path's intermediates, and the reactants' complex and the deepest one where the potential binds them by over 34 kJ/mol, in one whole spin. That functional also gave the harmonic vibrations (by finite differences), the dipoles, the Mayer bond orders and the Hirshfeld charges, whose free atoms are spherical, spin-restricted Hartree–Fock ones.", "energies": "Single points on those structures in def2-TZVPD, with no counterpoise correction. ωB97M-V is the main method, and each molecule has the spin that is lowest in it. Open shells are unrestricted, and so is a singlet saddle, pair's complex or molecule with a partly filled d shell, where ωB97X-D3(BJ) finds that lower. Those states were tested for stability only in that functional, from which the others start. The d⁰ molecules of Cr, Ru and Os were tested too, unless a doubt says otherwise, but are taken as open shells only where all four functionals prefer that by 8 kJ/mol or more, since exact exchange favours it. Other singlet molecules are restricted and untested. r²SCAN has no exact exchange, and usually puts barriers too low. Spin–orbit coupling is left out, but for the levels of free O, OH and halogen atoms, which are from separate first-order PBE0 runs in our DFT code.", "thermal_terms": "Ideal gases at 1 bar, of rigid rotors with unscaled harmonic vibrations, each in one conformer. The entropy of modes under about 100 cm⁻¹ is damped by Grimme's formula. All the methods share these terms.", "rates": "Transition-state theory from the free reactants over each saddle, with Eckart's tunnelling. That is in series with their meeting, as hard spheres 5 Å across, and with the products' parting, by detailed balance with such a meeting (or for a single product, with its falling apart at kT/h). They're forward rates, in the limit of high pressure, with any complex in a steady state. An error of 10 kJ/mol changes one eightfold at 300 °C. The shared entropies' error can be tenfold too, and isn't in the spread."}, "known_errors": ["Against measurements on small molecules, ωB97M-V missed three of our five marks. Its reaction enthalpies are off by 7 kJ/mol on average (8%) in 27 cases with no transition metal, which passed, and by 20 (24%) in 14 with one, which missed. Its 16 rates of abstraction are off threefold on average, which passed. Its 12 other rates are off twentyfold, and their changes between like cases by 106%, which missed. The worst are its only two of transition metals: Ti(NMe2)4 with NH3 is ten million times too slow, for no known reason, and Fe(CO)4 with H2, which changes spin, 20,000 times too fast. Its 20 activation energies are off by 7 kJ/mol (42%), which missed. In that order CCSD(T), which lacks that Ti case, is off by 6%, 16%, elevenfold, eightfold and 21%. Four more cases have no calculated rate. Nearly all the rates are of silanes and germanes, and none is of Mo, W, Ru, Rh or Ir, nor of an exchange between centres, a silylation, an addition to an oxo or a transfer of O.", "In 47 random cases with a rate, most of them small, a separate search from other random starts gave one over ten times higher in 1 (2%), by 300,000 times, and over ten times lower in 2.", "DFT refines only the potential's lowest saddle for a stage, unless that fails. ", "No site's model was checked against a measurement on a surface. So a small difference between two sites may be chance."], "molecules": {"C6H5NH2": {"spin": "singlet", "reacting_bonds": ["H–N 1.01 Å, order 0.98"], "dipole_D": 1.51, "symmetry_number": 1}, "Si(CH3)(OSiH3)3": {"spin": "singlet", "reacting_bonds": ["Si–C 1.84 Å, order 1.22"], "charges_e": ["Si +0.57"], "dipole_D": 0.15, "symmetry_number": 3}, "CH4": {"spin": "singlet", "reacting_bonds": ["H–C 1.10 Å, order 1.00"], "dipole_D": 0.0, "symmetry_number": 12}, "Si(OSiH3)3(NHC6H5)": {"spin": "singlet", "reacting_bonds": ["Si–N 1.71 Å, order 1.18"], "charges_e": ["Si +0.59"], "dipole_D": 1.38, "symmetry_number": 1}}, "reaction_enthalpy_at_298_K_kJ_mol": {"ωB97M-V": -70.7, "PW6B95-D3(BJ)": -73.1, "PBE0-D3(BJ)": -67.7, "r²SCAN-D4": -72.0, "range": "5.4 kJ/mol, 8% of their mean size", "signs": "agree"}, "of_which_zero_point_kJ_mol": -3.7, "reaction_entropy_at_298_K_J_mol_K": -37.0, "ωB97M-V_reaction_free_energy_at_1_bar_kJ_mol": {"100 °C": -56.1, "200 °C": -51.2, "300 °C": -46.0, "400 °C": -40.7}, "paths": [{"whole_spin": "singlet", "tries": 224, "path": "The lowest found. A lower one may exist.", "stages": [{"saddle_between": "the reactants' complex and the products' complex, by descents on the potential, whose saddle is like this one", "imaginary_mode_cm-1": "1505i", "enthalpy_over_the_free_reactants_at_298_K_kJ_mol": {"ωB97M-V": 199.0, "PW6B95-D3(BJ)": 200.8, "PBE0-D3(BJ)": 191.6, "r²SCAN-D4": 191.0, "range": "9.8 kJ/mol, 5% of their mean size", "signs": "agree"}, "of_which_zero_point_kJ_mol": -5.3, "entropy_at_298_K_J_mol_K": -208.1, "parting": ["H–N 1.23 Å, order 0.44", "Si–C 2.26 Å, order 0.66"], "forming": ["H–C 1.47 Å, order 0.41", "Si–N 1.86 Å, order 0.75"], "other_bonds_between_the_two": ["H–Si 1.89 Å, order 0.18"], "charge_on_the_first_reactants_atoms_e": 0.23, "structure_Å": "N 0.00 0.00 0.00; H -0.46 1.00 0.54; H 0.86 0.19 -0.50; C -0.76 -1.06 -0.59; C -2.14 -1.09 -0.40; H -2.64 -0.28 0.13; C -2.88 -2.17 -0.90; H -3.97 -2.19 -0.75; C -2.25 -3.20 -1.59; H -2.83 -4.04 -1.98; C -0.87 -3.16 -1.78; H -0.36 -3.97 -2.31; C -0.12 -2.10 -1.27; H 0.97 -2.08 -1.39; C -0.61 1.92 1.67; H -0.03 2.75 1.23; H -0.48 2.03 2.76; H -1.69 2.10 1.48; Si 0.33 -0.13 1.83; O 1.05 -1.65 1.73; Si 0.47 -3.13 2.10; H 1.38 -4.14 1.49; H -0.90 -3.35 1.56; H 0.44 -3.35 3.57; O 1.64 0.67 2.39; Si 3.11 0.02 2.78; H 3.93 1.14 3.31; H 3.00 -1.03 3.82; H 3.79 -0.52 1.57; O -0.97 -0.59 2.72; Si -2.36 -0.14 3.45; H -3.35 0.33 2.45; H -2.11 0.95 4.43; H -2.90 -1.32 4.16"}]}], "rates": {"°C": [100, 200, 300, 400], "log10_rate_constant_cm3_per_molecule_and_s": {"ωB97M-V": [-44.3, -38.7, -34.9, -32.1], "PW6B95-D3(BJ)": [-44.5, -38.9, -35.0, -32.3], "PBE0-D3(BJ)": [-43.3, -37.9, -34.2, -31.6], "r²SCAN-D4": [-43.2, -37.8, -34.1, -31.5], "range": [1.3, 1.1, 0.9, 0.8]}, "ωB97M-V_log10_chance_per_collision": [-34.7, -29.2, -25.4, -22.7], "ωB97M-V_limited_at_300_°C_by": "a saddle", "ωB97M-V_tunnelling_factor_at_the_highest_saddle": [7.9, 2.9, 2.0, 1.6]}, "run_times": ["search over shapes, conformers and spins, with the learned potential OrbMol-v2, 3 runs (5 to 20 atoms): 9 to 109 s each on 4 vCPUs (AMD EPYC, Intel Xeon).", "ωB97X-D3(BJ) relaxations and vibrations, and single points in four functionals, in PySCF, 2 runs (5 to 14 atoms): 15 to 452 s each on 4 vCPUs (AMD EPYC).", "ωB97X-D3(BJ) relaxations and vibrations, and single points in four functionals, in PySCF (20 atoms): 697 s on 16 vCPUs (AMD EPYC).", "search over shapes, conformers and spins, with the learned potential OrbMol-v2 (29 atoms): 130 s on 16 vCPUs (Intel Xeon).", "ωB97X-D3(BJ) relaxations and vibrations, and single points in four functionals, in PySCF (29 atoms): 2,360 s on 32 vCPUs (AMD EPYC).", "search for a reaction's path, with the learned potential OrbMol-v2, 2 runs (34 atoms): 2,013 to 3,359 s each on 16 vCPUs (AMD EPYC).", "ωB97X-D3(BJ) saddle search and vibrations, and single points in four functionals, in PySCF (34 atoms): 3,244 s on 32 vCPUs (AMD EPYC)."]}